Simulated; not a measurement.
{"formula": "YRhBi", "space_group": "P-62m", "property": "Bader charges", "method": {"name": "r²SCAN, with Bader's analysis of the density", "program": "our DFT code", "known_error": "In our tests on over 100 crystals, our DFT code's and VASP's mean charges of an element differed by 0.01 e in the median, and by about 0.3 e at most, in perchlorates, where our DFT code's match a calculation with all the electrons."}, "notes": ["Sites are numbered by element in the order of the structure's list, and are given only where an element's atoms differ by 0.05 e or more.", "A Bader charge is not an oxidation state: in a salt it's usually smaller, and in an alloy it also counts how the atoms share the space.", "Our own script averages the atoms' charges, and gives any maximum of the density on a bond between two like atoms of a non-metal or metalloid to those atoms.", "Electrons between the atoms, as in an electride, count as an atom's unless the density has a maximum there.", "The values leave out spin–orbit coupling."], "caution": "The crystal's structure or ground state is in some doubt; see the notes after the results.", "values": {"mean_charges_e": {"Y": 1.68, "Rh": -1.26, "Bi": -0.42}, "charges_of_unlike_sites_e": {"Rh1": -0.88, "Rh2": -1.45}, "mean_basin_volumes_Å3": {"Y": 15.7, "Rh": 24.0, "Bi": 27.0}}, "structure": {"cell": {"a": 7.619, "c": 3.982}, "sites": [["Y", "3f", 0.3978, 0, 0], ["Rh", "1a", 0, 0, 0], ["Rh", "2d", "1/3", "2/3", 0.5], ["Bi", "3g", 0.7328, 0, 0.5]], "relaxed_in": "r²SCAN", "starting_structure": "a guess, made by putting other elements into another crystal's structure, and relaxing or resizing it with learned potentials"}, "ground_state": {"method": "r²SCAN", "program": "our DFT code", "energy_above_hull_meV_per_atom": 26, "magnetic_order": "none"}, "notes_on_the_results": {"notes": ["The remaining notes are on the crystal's structure and ground state.", "The crystal lies 26 meV per atom above another structure of this formula, one from our own calculations in space group F-43m."]}, "run_times": {"this_property": ["Our DFT code, r²SCAN single point with Bader charges (9 atoms, 637 k-points): 35 s on 4 vCPUs (AMD EPYC)."]}}